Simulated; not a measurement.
{"material": "P4₂/nmc Nb₄O₅(201) on P4₂/mnm MgF₂(110)", "family": "metals on semiconductors and insulators", "design": {"substrate": "MgF2", "film": "Nb4O5", "fit": 1}, "method": "One abrupt interface between two stoichiometric slabs in vacuum, at 0 K, with the film strained to the substrate. Indices are on the axes of each space group's standard setting. Each crystal was relaxed beforehand in r²SCAN+rVV10 in VASP. The learned potential PET-MAD ranked its faces and endings, and with D3 chose the arrangement, and but for magnetic metals and some other magnets set the film's thinning and inner displacements and each slab's far face, which DFT holds as they are. r²SCAN+rVV10 in our DFT code (PAW, 480 eV, dipole correction) relaxed up to 6 Å on each side of the interface, and the same atoms of each slab alone, for up to three pairs of endings. The values are those of the pair with the highest work of separation less the cost of its two cuts, which is the potential's less what the bare slabs gain in DFT. That pair's bare film is then compared, by its shape, with a table, made once beforehand, of the substrates that this library's calculations relaxed for the same cut of its face. Here the most like of them lies clearly above the lowest in a cell that tiles this one, of those with no more paired anions. So the film is also started from that lowest slab, strained to fit, and relaxed and run in the same way as the search's. It ends 0.19 J/m² lower, so the work of separation, the film's bare levels and the dipole are that film's. Band edges are those of the unstrained bulk crystals in HSE06, plus any spin–orbit shift, lined up by the atoms' potentials in each slab's middle, and followed to the interface along any field there.", "check_against_measurements": {"summary": "The barriers were compared with published measurements on 249 pairs, whatever face was measured and with a pair's two barriers related by its measured gap, and were 0.45 eV off for electrons and 0.53 for holes (root mean square), with the largest misses on wide gaps. Their differences between two substrates under one metal beat predicting none, though for electrons only narrowly without the gaps of over 5 eV, but those between two metals on one substrate didn't: they were 0.44 eV off against 0.38, though 70% of those measured at 0.2 eV or more had the right sign. The works were compared with those of 62 pairs, mostly from liquid drops on ceramics or glass and then raised by 28% (the median by which the solid metals' calculated surface energies exceed their liquids' measured surface tensions), and were 0.76 J/m² too high on average, most of all on nitrides, SiC and diamond, and their differences were worse than predicting none (1.04 against 0.54 J/m²). The dipole is unchecked. Where two metals' barriers were calculated to differ by 0.65 eV or more, the measured difference was typically a third of that, so a ranking of metals is the calculation's, and may not hold in real contacts. The 25 electron barriers that were calculated at 0.6 eV or less, with 1.5 eV or more for holes, were 0.5 eV too low on average. About a fifth of the library was added after this comparison: most of its magnets, ordered alloys and semimetals, every crystal of over 24 atoms, and those with Pr, Nd or a noble gas. Eleven electron barriers with those metals, seven of them Cr's, were then 0.77 eV off, or 0.43 without Cr on BN, which was 2.2 eV too low. Three more were stopped unfinished.", "properties": {"electron barrier": {"bar": "missed, with an error in a change of substrate of 0.63 eV, against a bar of 0.40 and 1.31 for predicting no change", "least_change_taken_as_resolved": "0.65 eV"}, "hole barrier": {"bar": "missed, with an error in a change of substrate of 0.80 eV, against a bar of 0.40 and 1.71 for predicting no change", "least_change_taken_as_resolved": "0.8 eV"}}, "failed": {"a barrier's change between two metals on one substrate": "an error of 0.44 eV, against a bar of 0.40 and 0.38 for predicting no change", "work of separation": "an error in a change of 1.04 J/m², against a bar of 0.45 and 0.54 for predicting no change"}}, "known_limit": "Against measurements of liquid metals on crystals with a gap, this method's works of separation did worse than predicting no change. They are those of ideal, clean faces, and can be many times the measured ones, above all on diamond, SiC and nitrides.", "warnings": ["Nothing tests how far the two crystals would react in time, or whether this interface could be grown. Other faces, endings or oxygen contents can give very different values."], "caution": "Some of these results are doubtful; see the notes after them.", "substrate": {"formula": "MgF2", "space_group": "P4_2/mnm", "lattice_lengths_A": [4.586, 4.586, 3.027], "face": "(110)", "cells_in_the_ending": 1, "outer_planes_before_relaxing": "F, Mg₂F₂ at 1.3 Å, F at 2.6 Å", "on_the_relaxed_bare_face": "each element's outermost atom lies at a depth of 0.0 Å for F and 1.1 Å for Mg", "hse06_gap_eV": 9.63, "r2scan_rvv10_gap_without_spin_orbit_coupling_eV": 8.14, "spin_orbit_coupling_included": false, "bare_ionisation_energy_eV": 11.38, "bare_electron_affinity_eV": 1.75}, "film": {"formula": "Nb4O5", "space_group": "P4_2/nmc", "lattice_lengths_A": [6.645, 6.645, 4.8], "face": "(201)", "cells_in_the_ending": 1, "outer_planes_before_relaxing": "O₃, NbO₂ at 0.4 Å, Nb₆ at 0.9 Å, NbO₂ at 1.3 Å", "on_the_relaxed_bare_face": "each element's outermost atom lies at a depth of 0.0 Å for O and 0.9 Å for Nb", "note": "The lattice lengths are the unstrained crystal's, and the bare levels the strained film's.", "bare_work_function_eV": 3.62}, "fit": "1 cell of Nb₄O₅(201) on 4 of MgF₂(110), with [010] along [1-10], in 78.5 Å² and 234 atoms; the film is strained by +3.7% and −2.4% in the plane and −0.3% along its normal", "values": {"electron_barrier_eV": 2.51, "hole_barrier_eV": 7.12, "work_of_separation_J_per_m2": 0.78, "shortest_distance_across_A": 1.96, "interface_dipole_eV": -0.63}, "standard_errors": {}, "definitions": {"electron_barrier_eV": "The substrate's conduction edge less the Fermi level.", "hole_barrier_eV": "The Fermi level less the substrate's valence edge.", "work_of_separation_J_per_m2": "The energy to part the interface into two relaxed slabs, with the film still strained.", "shortest_distance_across_A": "The shortest distance between an atom of the substrate and one of the film.", "interface_dipole_eV": "How far joining raises the film's levels against the substrate's, from where a common vacuum level puts them."}, "search": ["the learned potential PET-MAD, with D3's dispersion, relaxed 32 placings, and has a work of separation of 1.04 J/m² for this one, against its own bare slabs", "MgF₂ ends, before relaxing and in one cell of its face, in F, Mg₂F₂ at 1.3 Å, F at 2.6 Å", "Nb₄O₅ ends, before relaxing and in one cell of its face, in O₃, NbO₂ at 0.4 Å, Nb₆ at 0.9 Å, NbO₂ at 1.3 Å"], "other_endings": [], "bonding": "shortest distance across 1.96 Å (O–Mg, the film's atom first); contacts within 1.17 times their covalent radii and 0.7 Å of both atoms' shortest: O–Mg 2.5 per nm² at 1.96–2.36 Å, Nb–F 5.1 per nm² at 2.07–2.39 Å", "structure": {"cell_A": [[0.0, 6.486, 0.0], [-12.107, 0.0, 0.0], [0.0, 0.0, 46.08]], "symbols": "F Mg Mg F F F F Mg Mg F F F F Mg Mg F F F F Mg Mg F F F F Mg Mg F F F F Mg Mg F F F F Mg Mg F F F F Mg Mg F F F F Mg Mg F F F F Mg Mg F F F F Mg Mg F F F F Mg Mg F F F F Mg Mg F F F F Mg Mg F F F F Mg Mg F F F F Mg Mg F F F F Mg Mg F F F F Mg Mg F F F F Mg Mg F F F F Mg Mg F F F F Mg Mg F F F F Mg Mg F F F F Mg Mg F F F F Mg Mg F F F O O O O O Nb Nb Nb Nb Nb Nb Nb Nb O O O O O O O O O O Nb Nb Nb Nb Nb Nb Nb Nb O O O O O O O O O O Nb Nb Nb Nb Nb Nb Nb Nb O O O O O O O O O O Nb Nb Nb Nb Nb Nb Nb Nb O O O O O O O O O O Nb Nb Nb Nb Nb Nb Nb Nb O O O O O", "substrate_atoms": 144, "positions_from_the_learned_potential_A": [[-9.08, 0.01, 6.7], [-9.08, 3.24, 8.11], [-7.57, 0.0, 7.85], [-7.56, 2.02, 7.9], [-7.56, 4.47, 7.89], [-9.08, 6.48, 9.26], [-9.08, 3.25, 10.01], [-9.08, 0.0, 11.23], [-7.57, 3.24, 11.31], [-7.57, 5.2, 11.27], [-7.57, 1.29, 11.26], [-9.08, 3.24, 12.56], [-9.08, 0.0, 13.24], [-9.08, 3.24, 14.52], [-7.57, 0.0, 14.52], [-7.57, 1.96, 14.52], [-7.57, 4.52, 14.52], [-9.08, 0.0, 15.8], [-9.08, 3.24, 16.49], [-9.08, 0.0, 17.77], [-7.57, 3.24, 17.77], [-7.57, 5.21, 17.77], [-7.57, 1.28, 17.77], [-9.08, 3.24, 19.05], [-9.08, 0.0, 19.73], [-9.06, 3.23, 20.96], [-7.56, 0.01, 20.99], [-7.53, 1.97, 20.99], [-7.55, 4.54, 21.07], [-9.04, 0.13, 22.29], [-8.96, 3.11, 22.93], [-9.15, 0.05, 24.25], [-7.5, 3.19, 24.24], [-7.67, 5.15, 24.2], [-7.5, 1.22, 24.39], [-9.12, 3.0, 25.47], [-6.06, 0.01, 6.7], [-6.05, 3.24, 8.11], [-4.54, 0.0, 7.85], [-4.54, 2.02, 7.9], [-4.54, 4.47, 7.89], [-6.06, 6.48, 9.26], [-6.05, 3.25, 10.01], [-6.05, 0.0, 11.23], [-4.54, 3.24, 11.31], [-4.54, 5.2, 11.27], [-4.54, 1.29, 11.26], [-6.05, 3.24, 12.56], [-6.05, 0.0, 13.24], [-6.05, 3.24, 14.52], [-4.54, 0.0, 14.52], [-4.54, 1.96, 14.52], [-4.54, 4.52, 14.52], [-6.05, 0.0, 15.8], [-6.05, 3.24, 16.49], [-6.05, 0.0, 17.77], [-4.54, 3.24, 17.77], [-4.54, 5.21, 17.77], [-4.54, 1.28, 17.77], [-6.05, 3.24, 19.05], [-6.05, 0.0, 19.73], [-6.04, 3.25, 21.0], [-4.54, 0.01, 20.99], [-4.54, 1.97, 21.01], [-4.52, 4.53, 21.08], [-6.02, 0.01, 22.34], [-5.97, 3.15, 22.99], [-6.13, 6.32, 24.27], [-4.49, 3.25, 24.33], [-4.46, 5.25, 24.35], [-4.69, 1.22, 24.76], [-6.0, 3.62, 25.43], [-3.03, 0.01, 6.7], [-3.02, 3.24, 8.11], [-1.52, 0.0, 7.85], [-1.51, 2.02, 7.9], [-1.51, 4.47, 7.89], [-3.03, 6.48, 9.26], [-3.03, 3.25, 10.01], [-3.03, 0.0, 11.23], [-1.51, 3.24, 11.31], [-1.51, 5.2, 11.27], [-1.51, 1.29, 11.26], [-3.03, 3.24, 12.56], [-3.03, 0.0, 13.24], [-3.03, 3.24, 14.52], [-1.51, 0.0, 14.52], [-1.51, 1.96, 14.52], [-1.51, 4.52, 14.52], [-3.03, 0.0, 15.8], [-3.03, 3.24, 16.49], [-3.03, 0.0, 17.77], [-1.51, 3.24, 17.77], [-1.51, 5.21, 17.77], [-1.51, 1.28, 17.77], [-3.03, 3.24, 19.05], [-3.03, 0.0, 19.73], [-3.03, 3.23, 21.01], [-1.52, 0.01, 21.0], [-1.52, 1.97, 21.01], [-1.54, 4.53, 21.07], [-3.07, 0.1, 22.35], [-3.03, 3.1, 23.06], [-3.05, 0.1, 24.3], [-1.48, 3.21, 24.32], [-1.66, 5.18, 24.28], [-1.48, 1.24, 24.39], [-2.96, 3.09, 25.69], [-0.0, 0.01, 6.7], [-12.1, 3.24, 8.11], [-10.6, 0.0, 7.85], [-10.59, 2.02, 7.9], [-10.59, 4.47, 7.89], [-0.0, 6.48, 9.26], [-0.0, 3.25, 10.01], [-12.11, 0.0, 11.23], [-10.59, 3.24, 11.31], [-10.59, 5.2, 11.27], [-10.59, 1.29, 11.26], [0.0, 3.24, 12.56], [0.0, 0.0, 13.24], [0.0, 3.24, 14.52], [-10.59, 0.0, 14.52], [-10.59, 1.96, 14.52], [-10.59, 4.52, 14.52], [0.0, 0.0, 15.8], [0.0, 3.24, 16.49], [0.0, 0.0, 17.77], [-10.59, 3.24, 17.77], [-10.59, 5.21, 17.77], [-10.59, 1.28, 17.77], [0.0, 3.24, 19.05], [0.0, 0.0, 19.73], [-0.01, 3.25, 20.98], [-10.6, 0.01, 21.03], [-10.6, 1.98, 21.04], [-10.58, 4.52, 21.07], [-0.06, 0.01, 22.32], [-0.07, 3.2, 22.95], [-0.02, 6.36, 24.33], [-10.53, 3.24, 24.0], [-10.54, 5.21, 23.88], [-10.75, 1.31, 24.25], [-11.85, 3.85, 25.3], [-6.25, 2.57, 39.38], [-6.26, 5.67, 39.38], [-9.45, 4.12, 39.11], [-0.04, 2.75, 39.05], [-0.04, 5.5, 39.05], [-7.18, 0.88, 38.84], [-1.52, 4.12, 38.48], [-10.22, 5.94, 38.56], [-10.21, 2.3, 38.56], [-4.49, 5.42, 38.27], [-4.49, 2.83, 38.27], [-0.72, 0.88, 38.36], [-7.22, 4.12, 38.2], [-2.39, 2.26, 38.11], [-2.39, 5.99, 38.11], [-5.44, 0.87, 37.7], [-8.13, 2.25, 37.65], [-8.12, 5.99, 37.64], [-10.46, 2.72, 36.64], [-10.46, 5.52, 36.64], [-1.22, 4.12, 36.61], [-4.15, 2.72, 36.21], [-4.15, 5.52, 36.21], [-11.42, 0.88, 36.15], [-5.7, 4.12, 35.95], [-2.18, 6.08, 35.88], [-2.17, 2.17, 35.88], [-8.52, 5.46, 35.67], [-8.52, 2.78, 35.67], [-5.0, 0.88, 35.57], [-11.36, 4.12, 35.36], [-6.53, 2.27, 35.31], [-6.52, 5.96, 35.31], [-9.44, 0.88, 35.07], [-0.22, 2.29, 34.94], [-0.22, 5.96, 34.93], [-2.5, 2.74, 33.92], [-2.5, 5.51, 33.92], [-5.37, 4.12, 33.76], [-8.28, 2.74, 33.53], [-8.28, 5.5, 33.53], [-3.41, 0.88, 33.42], [-9.83, 4.12, 33.2], [-6.26, 6.02, 33.18], [-6.27, 2.22, 33.18], [-0.55, 5.46, 32.93], [-0.55, 2.78, 32.94], [-9.09, 0.88, 32.91], [-3.41, 4.12, 32.69], [-10.64, 2.26, 32.58], [-10.64, 5.98, 32.58], [-1.44, 0.88, 32.35], [-4.32, 2.26, 32.19], [-4.32, 5.98, 32.19], [-6.57, 2.7, 31.18], [-6.59, 5.52, 31.18], [-9.48, 4.12, 31.04], [-0.28, 2.74, 30.8], [-0.29, 5.53, 30.81], [-7.55, 0.87, 30.74], [-1.83, 4.13, 30.54], [-10.4, 6.03, 30.45], [-10.39, 2.2, 30.44], [-4.65, 5.4, 30.21], [-4.63, 2.81, 30.22], [-1.09, 0.89, 30.16], [-7.51, 4.1, 30.0], [-2.64, 2.3, 29.82], [-2.68, 5.98, 29.87], [-5.62, 0.83, 29.47], [-8.47, 2.27, 29.5], [-8.46, 5.97, 29.5], [-10.7, 2.71, 28.31], [-10.78, 5.51, 28.44], [-1.26, 4.23, 28.46], [-4.48, 2.72, 28.02], [-4.43, 5.45, 27.99], [-11.74, 0.88, 27.99], [-6.05, 4.06, 27.72], [-2.41, 6.13, 27.77], [-2.49, 2.16, 27.71], [-8.65, 5.53, 27.55], [-8.68, 2.89, 27.58], [-5.28, 0.84, 27.6], [-11.87, 4.16, 27.34], [-6.83, 2.18, 27.21], [-6.71, 5.91, 26.93], [-9.55, 6.3, 26.14], [-0.63, 2.33, 26.89], [-0.59, 5.97, 26.66]], "relaxed_positions_A": [[-9.08, 0.01, 6.7], [-9.08, 3.24, 8.11], [-7.57, 0.0, 7.85], [-7.56, 2.02, 7.9], [-7.56, 4.47, 7.89], [-9.08, 6.48, 9.26], [-9.08, 3.25, 10.01], [-9.08, 0.0, 11.23], [-7.57, 3.24, 11.31], [-7.57, 5.2, 11.27], [-7.57, 1.29, 11.26], [-9.08, 3.24, 12.56], [-9.08, 0.0, 13.24], [-9.08, 3.24, 14.52], [-7.57, 0.0, 14.52], [-7.57, 1.96, 14.52], [-7.57, 4.52, 14.52], [-9.08, 0.0, 15.8], [-9.08, 3.24, 16.49], [-9.08, 0.0, 17.77], [-7.57, 3.24, 17.77], [-7.57, 5.21, 17.77], [-7.57, 1.28, 17.77], [-9.08, 3.24, 19.05], [-9.08, 0.0, 19.73], [-9.06, 3.23, 20.98], [-7.56, 0.01, 21.03], [-7.52, 1.97, 20.97], [-7.56, 4.53, 21.03], [-9.04, 0.14, 22.3], [-8.96, 3.12, 22.92], [-9.15, 0.06, 24.29], [-7.49, 3.19, 24.26], [-7.68, 5.16, 24.2], [-7.51, 1.22, 24.38], [-9.1, 3.01, 25.47], [-6.06, 0.01, 6.7], [-6.05, 3.24, 8.11], [-4.54, 0.0, 7.85], [-4.54, 2.02, 7.9], [-4.54, 4.47, 7.89], [-6.06, 6.48, 9.26], [-6.05, 3.25, 10.01], [-6.05, 0.0, 11.23], [-4.54, 3.24, 11.31], [-4.54, 5.2, 11.27], [-4.54, 1.29, 11.26], [-6.05, 3.24, 12.56], [-6.05, 0.0, 13.24], [-6.05, 3.24, 14.52], [-4.54, 0.0, 14.52], [-4.54, 1.96, 14.52], [-4.54, 4.52, 14.52], [-6.05, 0.0, 15.8], [-6.05, 3.24, 16.49], [-6.05, 0.0, 17.77], [-4.54, 3.24, 17.77], [-4.54, 5.21, 17.77], [-4.54, 1.28, 17.77], [-6.05, 3.24, 19.05], [-6.05, 0.0, 19.73], [-6.04, 3.26, 21.02], [-4.55, 0.01, 21.01], [-4.54, 1.97, 21.0], [-4.52, 4.53, 21.05], [-6.03, -0.02, 22.35], [-5.97, 3.2, 22.98], [-6.13, 6.33, 24.35], [-4.47, 3.25, 24.34], [-4.45, 5.25, 24.35], [-4.66, 1.26, 24.52], [-5.98, 3.59, 25.45], [-3.03, 0.01, 6.7], [-3.02, 3.24, 8.11], [-1.52, 0.0, 7.85], [-1.51, 2.02, 7.9], [-1.51, 4.47, 7.89], [-3.03, 6.48, 9.26], [-3.03, 3.25, 10.01], [-3.03, 0.0, 11.23], [-1.51, 3.24, 11.31], [-1.51, 5.2, 11.27], [-1.51, 1.29, 11.26], [-3.03, 3.24, 12.56], [-3.03, 0.0, 13.24], [-3.03, 3.24, 14.52], [-1.51, 0.0, 14.52], [-1.51, 1.96, 14.52], [-1.51, 4.52, 14.52], [-3.03, 0.0, 15.8], [-3.03, 3.24, 16.49], [-3.03, 0.0, 17.77], [-1.51, 3.24, 17.77], [-1.51, 5.21, 17.77], [-1.51, 1.28, 17.77], [-3.03, 3.24, 19.05], [-3.03, 0.0, 19.73], [-3.02, 3.23, 21.03], [-1.51, 0.01, 21.02], [-1.52, 1.97, 20.98], [-1.53, 4.53, 21.04], [-3.06, 0.08, 22.3], [-3.01, 3.14, 23.05], [-3.05, 0.11, 24.23], [-1.46, 3.21, 24.35], [-1.66, 5.2, 24.26], [-1.48, 1.25, 24.35], [-2.95, 3.19, 25.68], [-0.0, 0.01, 6.7], [-12.1, 3.24, 8.11], [-10.6, 0.0, 7.85], [-10.59, 2.02, 7.9], [-10.59, 4.47, 7.89], [-0.0, 6.48, 9.26], [-0.0, 3.25, 10.01], [-12.11, 0.0, 11.23], [-10.59, 3.24, 11.31], [-10.59, 5.2, 11.27], [-10.59, 1.29, 11.26], [0.0, 3.24, 12.56], [0.0, 0.0, 13.24], [0.0, 3.24, 14.52], [-10.59, 0.0, 14.52], [-10.59, 1.96, 14.52], [-10.59, 4.52, 14.52], [0.0, 0.0, 15.8], [0.0, 3.24, 16.49], [0.0, 0.0, 17.77], [-10.59, 3.24, 17.77], [-10.59, 5.21, 17.77], [-10.59, 1.28, 17.77], [0.0, 3.24, 19.05], [0.0, 0.0, 19.73], [-0.01, 3.25, 21.0], [-10.61, 0.01, 21.08], [-10.6, 1.98, 21.02], [-10.58, 4.52, 21.05], [-0.06, 0.01, 22.33], [-0.06, 3.21, 22.96], [-0.01, 6.36, 24.42], [-10.52, 3.26, 24.05], [-10.54, 5.22, 23.87], [-10.75, 1.31, 24.25], [-11.84, 3.86, 25.34], [-6.3, 2.55, 39.4], [-6.3, 5.66, 39.41], [-9.49, 4.11, 39.14], [-0.08, 2.73, 39.08], [-0.08, 5.48, 39.08], [-7.22, 0.86, 38.87], [-1.56, 4.11, 38.51], [-10.26, 5.92, 38.59], [-10.25, 2.28, 38.59], [-4.53, 5.4, 38.3], [-4.53, 2.81, 38.3], [-0.76, 0.87, 38.39], [-7.26, 4.11, 38.22], [-2.44, 2.24, 38.14], [-2.44, 5.97, 38.14], [-5.49, 0.86, 37.73], [-8.17, 2.23, 37.67], [-8.16, 5.98, 37.67], [-10.5, 2.71, 36.67], [-10.5, 5.51, 36.67], [-1.27, 4.1, 36.64], [-4.19, 2.71, 36.24], [-4.19, 5.5, 36.24], [-11.46, 0.86, 36.18], [-5.75, 4.1, 35.98], [-2.22, 6.06, 35.91], [-2.22, 2.15, 35.91], [-8.56, 5.44, 35.7], [-8.56, 2.77, 35.7], [-5.04, 0.86, 35.6], [-11.41, 4.11, 35.39], [-6.57, 2.26, 35.33], [-6.57, 5.95, 35.33], [-9.48, 0.86, 35.09], [-0.26, 2.27, 34.97], [-0.27, 5.94, 34.96], [-2.54, 2.72, 33.95], [-2.54, 5.49, 33.95], [-5.41, 4.1, 33.79], [-8.32, 2.72, 33.56], [-8.32, 5.49, 33.56], [-3.45, 0.86, 33.45], [-9.87, 4.1, 33.23], [-6.31, 6.0, 33.21], [-6.31, 2.2, 33.21], [-0.6, 5.45, 32.96], [-0.59, 2.77, 32.97], [-9.13, 0.86, 32.94], [-3.45, 4.11, 32.72], [-10.68, 2.24, 32.61], [-10.68, 5.96, 32.61], [-1.48, 0.86, 32.38], [-4.36, 2.25, 32.22], [-4.36, 5.96, 32.22], [-6.64, 2.71, 31.22], [-6.64, 5.5, 31.21], [-9.54, 4.11, 31.05], [-0.33, 2.73, 30.82], [-0.34, 5.49, 30.83], [-7.6, 0.87, 30.79], [-1.88, 4.1, 30.58], [-10.44, 6.01, 30.47], [-10.43, 2.2, 30.46], [-4.68, 5.38, 30.25], [-4.68, 2.81, 30.25], [-1.11, 0.86, 30.18], [-7.54, 4.1, 29.98], [-2.7, 2.25, 29.85], [-2.7, 5.95, 29.89], [-5.64, 0.84, 29.55], [-8.49, 2.25, 29.52], [-8.48, 5.97, 29.51], [-10.74, 2.71, 28.3], [-10.81, 5.43, 28.45], [-1.35, 4.12, 28.44], [-4.49, 2.67, 28.01], [-4.44, 5.44, 28.0], [-11.77, 0.85, 27.99], [-6.04, 4.05, 27.73], [-2.45, 6.07, 27.8], [-2.49, 2.09, 27.76], [-8.65, 5.51, 27.56], [-8.7, 2.88, 27.61], [-5.36, 0.8, 27.71], [-11.94, 4.14, 27.39], [-6.85, 2.15, 27.26], [-6.66, 5.95, 26.84], [-9.62, 6.31, 26.18], [-0.65, 2.28, 26.83], [-0.61, 5.93, 26.65]], "largest_force_eV_per_A": 0.076}, "notes_on_the_results": {"warnings": ["The joined cell has rearranged, moving an atom of O in Nb₄O₅ by 1.3 Å, and another search could end elsewhere.", "The crystals have begun to react or mix, and the values include that. These atoms have lost at least half of their shortest bonds to their own crystal, and are bonded to the other: 1 O of Nb₄O₅ (from Nb to Mg).", "Alone, the slab of Nb₄O₅ has rearranged, moving an atom of O by 2.7 Å. Its bare levels are that slab's, and the work is measured against it.", "The joined cell is the search's own, and wasn't started again from the lower bare film, so it may not be the lowest. A lower one would have a higher work, and could have another line-up and dipole.", "The comparison with measurements had each search's own bare slabs and joined cell, so it doesn't test a work that is found this way."]}, "run_times": ["structure search with the learned potential PET-MAD and D3 (234 atoms): 463 s on 16 vCPUs (AMD EPYC).", "r²SCAN+rVV10 potentials and edges of a bulk crystal in our DFT code (6 atoms): 3 s on 16 vCPUs (AMD EPYC).", "HSE06 band edges of a bulk crystal in our DFT code (6 atoms): 5 s on 16 vCPUs (Intel Xeon).", "r²SCAN+rVV10 relaxation of a slab in our DFT code, 3 runs (90 to 234 atoms): 165 to 2,722 s each on 16 vCPUs (AMD EPYC, Intel Xeon).", "r²SCAN+rVV10 single point of a slab in our DFT code (234 atoms): 467 s on 60 vCPUs (Intel Xeon).", "r²SCAN+rVV10 single point of a slab in our DFT code, 2 runs (90 to 144 atoms): 154 to 220 s each on 16 vCPUs (Intel Xeon).", "r²SCAN+rVV10 relaxation of the film that starts from the table's slab in our DFT code (90 atoms): 283 s on 16 vCPUs (Intel Xeon).", "r²SCAN+rVV10 single point of the film that starts from the table's slab in our DFT code (90 atoms): 271 s on 16 vCPUs (Intel Xeon).", "HSE06 band edges of MgF₂, at listed points and over the zone, in our DFT code (6 atoms): 9 s on 16 vCPUs (AMD EPYC)."]}